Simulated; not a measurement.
{"material": "P4/nmm LaCuOSe(102) on Pm-3m SrTiO₃(100)", "family": "junctions of semiconductors and insulators", "design": {"substrate": "SrTiO3", "film": "LaCuOSe", "fit": 1}, "method": "One abrupt interface between two stoichiometric slabs in vacuum, at 0 K, with the film strained to the substrate. Indices are on the axes of each space group's standard setting. Each crystal was relaxed beforehand in r²SCAN+rVV10 in VASP. The learned potential PET-MAD ranked its faces and endings, and with D3 chose the arrangement, and but for magnetic metals and some other magnets set the film's thinning and inner displacements and each slab's far face, which DFT holds as they are. r²SCAN+rVV10 in our DFT code (PAW, 480 eV, dipole correction) relaxed up to 6 Å on each side of the interface, and the same atoms of each slab alone, for up to three pairs of endings. The values are those of the pair with the highest work of separation less the cost of its two cuts, which is the potential's less what the bare slabs gain in DFT. Band edges are those of the unstrained bulk crystals in HSE06, plus any spin–orbit shift from r²SCAN in VASP, lined up by the atoms' potentials in each slab's middle, and followed to the interface along any field there.", "check_against_measurements": {"summary": "The valence offsets were compared with published measurements on 103 pairs, whatever face was measured, and the conduction offsets on 40, many of them derived from measured gaps. They were 0.91 and 0.93 eV off (root mean square). Half of the valence offsets were within 0.38 eV, but 19 missed by over 1 eV, and the worst by 3.9 eV. Sorted afterwards, those with a face that is said to be made neutral by a partly filled plane, or with a warning of a field, did no better than predicting no change, and those with a gap of over 6 eV were about 1.2 eV off. The work and the dipole are unchecked. About a fifth of the library was added after this comparison: most of its magnets, ordered alloys and semimetals, every crystal of over 24 atoms, and those with Pr, Nd or a noble gas.", "properties": {"valence offset": {"bar": "missed, with a mean error in a change of 0.92 eV, against a bar of 0.35 and 1.76 for predicting no change", "least_change_taken_as_resolved": "0.95 eV"}, "conduction offset": {"bar": "missed, with a mean error in a change of 0.70 eV, against a bar of 0.35 and 1.42 for predicting no change", "least_change_taken_as_resolved": "0.95 eV"}}}, "warnings": ["Nothing tests how far the two crystals would react in time, or whether this interface could be grown. Other faces, endings or oxygen contents can give very different values."], "substrate": {"formula": "SrTiO3", "space_group": "Pm-3m", "lattice_lengths_A": [3.902, 3.902, 3.902], "face": "(100)", "cells_in_the_ending": 1, "outer_planes_before_relaxing": "TiO₂, SrO at 2.0 Å", "on_the_relaxed_bare_face": "each element's outermost atom lies at a depth of 0.0 Å for O, 0.1 Å for Ti and 1.8 Å for Sr", "hse06_gap_eV": 3.34, "r2scan_rvv10_gap_without_spin_orbit_coupling_eV": 2.27, "spin_orbit_coupling_included": true, "bare_ionisation_energy_eV": 7.16, "bare_electron_affinity_eV": 3.82}, "film": {"formula": "LaCuOSe", "space_group": "P4/nmm", "lattice_lengths_A": [4.043, 4.043, 8.748], "face": "(102)", "cells_in_the_ending": 1, "outer_planes_before_relaxing": "CuO, LaSe at 0.6 Å, LaSe at 0.9 Å, CuO at 1.5 Å", "on_the_relaxed_bare_face": "each element's outermost atom lies at a depth of 0.0 Å for O, 0.4 Å for Se, 0.6 Å for Cu and 0.8 Å for La", "note": "The lattice lengths are the unstrained crystal's, and the bare levels the strained film's.", "hse06_gap_eV": 2.62, "r2scan_rvv10_gap_without_spin_orbit_coupling_eV": 1.82, "spin_orbit_coupling_included": true, "bare_ionisation_energy_eV": 4.51, "bare_electron_affinity_eV": 1.89}, "fit": "1 cell of LaCuOSe(102) on 3 of SrTiO₃(100), with [010] along [010], in 45.7 Å² and 131 atoms; the film is strained by −1.7% and −3.5% in the plane and +2.4% along its normal", "values": {"valence_offset_eV": 2.18, "conduction_offset_eV": 1.47, "work_of_separation_J_per_m2": 1.42, "shortest_distance_across_A": 1.95, "interface_dipole_eV": -0.46, "alignment": "staggered (type II), with the lower conduction edge in SrTiO₃ and the higher valence edge in LaCuOSe"}, "standard_errors": {}, "definitions": {"valence_offset_eV": "The film's valence edge less the substrate's.", "conduction_offset_eV": "The film's conduction edge less the substrate's.", "work_of_separation_J_per_m2": "The energy to part the interface into two relaxed slabs, with the film still strained.", "shortest_distance_across_A": "The shortest distance between an atom of the substrate and one of the film.", "interface_dipole_eV": "How far joining raises the film's levels against the substrate's, from where a common vacuum level puts them."}, "search": ["the learned potential PET-MAD, with D3's dispersion, relaxed 32 placings of 2 pairs of endings, and has a work of separation of 1.48 J/m² for this one", "SrTiO₃ ends, before relaxing and in one cell of its face, in TiO₂, SrO at 2.0 Å", "LaCuOSe ends, before relaxing and in one cell of its face, in CuO, LaSe at 0.6 Å, LaSe at 0.9 Å, CuO at 1.5 Å"], "other_endings": ["in the same DFT with SrTiO₃ ending in SrO, TiO₂ at 2.0 Å, which ranks 0.43 J/m² behind: valence offset +1.84 eV, conduction offset +1.13 eV, dipole +1.75 eV and work of separation 0.99 J/m², with a bare ionisation energy of 4.60 eV for SrTiO₃ and Cu–O nearest across (its joined cell's furthest atom, of Cu, moved 0.42 Å)"], "bonding": "shortest distance across 1.95 Å (O–Ti, the film's atom first); contacts within 1.17 times their covalent radii and 0.7 Å of both atoms' shortest: O–Ti 2.2 per nm² at 1.95 Å, Cu–O 2.2 per nm² at 2.03 Å, La–O 4.4 per nm² at 2.52–2.92 Å, Se–Ti 2.2 per nm² at 2.73 Å", "structure": {"cell_A": [[3.902, 0.0, 0.0], [0.0, 11.706, 0.0], [0.0, 0.0, 53.76]], "symbols": "Sr O Ti O O Sr O Ti O O Sr O Ti O O Sr O Ti O O Sr O Ti O O Sr O Ti O O Sr O Ti O O Sr O Ti O O Sr O Ti O O Sr O Ti O O Sr O Ti O O Sr O Ti O O Sr O Ti O O Sr O Ti O O Sr O Ti O O Cu O Se La La Se Cu O Cu O Se La La Se Cu O Cu O Se La La Se Cu O Cu O Se La La Se Cu O Cu O Se La La Se Cu O Cu O Se La La Se Cu O Cu O Se La La Se Cu O", "substrate_atoms": 75, "positions_from_the_learned_potential_A": [[0.0, 0.0, 7.46], [1.95, 1.95, 7.25], [1.95, 1.95, 9.15], [3.9, 1.95, 9.19], [1.95, 11.7, 9.19], [0.0, 0.0, 11.2], [1.95, 1.95, 11.16], [1.95, 1.95, 13.09], [0.0, 1.95, 13.09], [1.95, 0.0, 13.09], [0.0, 0.0, 15.04], [1.95, 1.95, 15.04], [1.95, 1.95, 17.0], [0.0, 1.95, 17.0], [1.95, 0.0, 17.0], [0.0, 0.0, 18.95], [1.95, 1.95, 18.95], [1.93, 1.96, 20.88], [0.01, 1.95, 20.91], [1.96, 0.01, 20.95], [3.88, 11.69, 22.87], [1.97, 2.08, 22.87], [1.93, 1.88, 24.77], [0.04, 1.89, 24.85], [1.98, 11.7, 24.62], [0.0, 3.9, 7.46], [1.95, 5.85, 7.25], [1.95, 5.85, 9.15], [3.9, 5.85, 9.19], [1.95, 3.9, 9.19], [0.0, 3.9, 11.2], [1.95, 5.85, 11.16], [1.95, 5.85, 13.09], [0.0, 5.85, 13.09], [1.95, 3.9, 13.09], [0.0, 3.9, 15.04], [1.95, 5.85, 15.04], [1.95, 5.85, 17.0], [0.0, 5.85, 17.0], [1.95, 3.9, 17.0], [0.0, 3.9, 18.95], [1.95, 5.85, 18.95], [1.91, 5.85, 20.83], [0.01, 5.85, 20.88], [1.97, 3.91, 20.86], [3.87, 3.87, 22.9], [1.98, 5.83, 22.81], [1.84, 5.87, 24.62], [0.03, 5.85, 24.62], [1.99, 3.98, 25.0], [0.0, 7.81, 7.46], [1.95, 9.75, 7.25], [1.95, 9.76, 9.15], [3.9, 9.75, 9.19], [1.95, 7.8, 9.19], [0.0, 7.8, 11.2], [1.95, 9.75, 11.16], [1.95, 9.76, 13.09], [0.0, 9.76, 13.09], [1.95, 7.8, 13.09], [0.0, 7.8, 15.04], [1.95, 9.76, 15.04], [1.95, 9.76, 17.0], [0.0, 9.76, 17.0], [1.95, 7.8, 17.0], [0.0, 7.8, 18.95], [1.95, 9.76, 18.95], [1.93, 9.75, 20.88], [0.01, 9.76, 20.89], [1.97, 7.8, 20.88], [3.85, 7.82, 22.86], [1.97, 9.66, 22.84], [1.84, 9.74, 24.74], [0.05, 9.78, 24.73], [2.0, 7.79, 24.84], [0.07, 1.46, 45.92], [0.08, 7.44, 46.51], [0.07, 10.82, 46.11], [0.07, 5.24, 45.75], [2.03, 8.39, 45.71], [2.02, 2.74, 45.64], [2.03, 0.1, 44.92], [2.02, 6.17, 44.94], [0.08, 10.65, 43.62], [0.07, 4.8, 43.47], [0.07, 8.24, 43.02], [0.07, 2.52, 42.81], [2.02, 5.74, 42.58], [2.02, 11.69, 42.44], [2.03, 9.28, 41.93], [2.02, 3.47, 41.95], [0.07, 7.97, 40.51], [0.07, 2.08, 40.48], [0.07, 5.54, 39.98], [0.07, 11.54, 39.79], [2.02, 3.01, 39.61], [2.02, 9.01, 39.42], [2.02, 6.59, 38.89], [2.02, 0.77, 38.92], [0.07, 5.28, 37.47], [0.07, 11.09, 37.44], [0.07, 2.85, 36.94], [0.07, 8.84, 36.75], [2.02, 0.31, 36.57], [2.02, 6.31, 36.38], [2.02, 3.89, 35.85], [2.02, 9.78, 35.88], [0.07, 2.58, 34.43], [0.07, 8.39, 34.4], [0.07, 0.15, 33.9], [0.07, 6.14, 33.71], [2.02, 9.32, 33.53], [2.02, 3.62, 33.34], [2.02, 1.19, 32.81], [2.02, 7.08, 32.84], [0.08, 11.63, 31.39], [0.08, 5.68, 31.38], [0.07, 9.17, 30.94], [0.08, 3.44, 30.67], [2.03, 6.64, 30.5], [2.03, 0.95, 30.27], [2.02, 10.24, 29.93], [2.03, 4.38, 29.84], [0.08, 8.93, 28.43], [0.07, 2.98, 28.28], [0.1, 6.53, 27.85], [0.05, 0.79, 27.41], [2.03, 4.02, 27.5], [2.03, 10.04, 27.44], [2.05, 7.62, 26.89], [2.01, 1.75, 26.73]], "relaxed_positions_A": [[0.0, 0.0, 7.46], [1.95, 1.95, 7.25], [1.95, 1.95, 9.15], [3.9, 1.95, 9.19], [1.95, 11.7, 9.19], [0.0, 0.0, 11.2], [1.95, 1.95, 11.16], [1.95, 1.95, 13.09], [0.0, 1.95, 13.09], [1.95, 0.0, 13.09], [0.0, 0.0, 15.04], [1.95, 1.95, 15.04], [1.95, 1.95, 17.0], [0.0, 1.95, 17.0], [1.95, 0.0, 17.0], [0.0, 0.0, 18.95], [1.95, 1.95, 18.95], [1.93, 1.96, 20.91], [0.01, 1.95, 20.9], [1.96, 0.0, 20.95], [3.87, 11.71, 22.89], [1.97, 2.08, 22.86], [1.9, 1.9, 24.81], [0.04, 1.89, 24.82], [1.97, 11.7, 24.61], [0.0, 3.9, 7.46], [1.95, 5.85, 7.25], [1.95, 5.85, 9.15], [3.9, 5.85, 9.19], [1.95, 3.9, 9.19], [0.0, 3.9, 11.2], [1.95, 5.85, 11.16], [1.95, 5.85, 13.09], [0.0, 5.85, 13.09], [1.95, 3.9, 13.09], [0.0, 3.9, 15.04], [1.95, 5.85, 15.04], [1.95, 5.85, 17.0], [0.0, 5.85, 17.0], [1.95, 3.9, 17.0], [0.0, 3.9, 18.95], [1.95, 5.85, 18.95], [1.92, 5.85, 20.85], [0.01, 5.85, 20.88], [1.96, 3.91, 20.86], [3.87, 3.87, 22.9], [1.97, 5.82, 22.81], [1.86, 5.87, 24.64], [0.03, 5.84, 24.61], [1.98, 3.95, 25.03], [0.0, 7.81, 7.46], [1.95, 9.75, 7.25], [1.95, 9.76, 9.15], [3.9, 9.75, 9.19], [1.95, 7.8, 9.19], [0.0, 7.8, 11.2], [1.95, 9.75, 11.16], [1.95, 9.76, 13.09], [0.0, 9.76, 13.09], [1.95, 7.8, 13.09], [0.0, 7.8, 15.04], [1.95, 9.76, 15.04], [1.95, 9.76, 17.0], [0.0, 9.76, 17.0], [1.95, 7.8, 17.0], [0.0, 7.8, 18.95], [1.95, 9.76, 18.95], [1.92, 9.75, 20.89], [0.01, 9.76, 20.88], [1.96, 7.8, 20.87], [3.86, 7.83, 22.89], [1.97, 9.66, 22.84], [1.85, 9.78, 24.75], [0.04, 9.77, 24.73], [1.99, 7.78, 24.86], [0.07, 1.44, 45.97], [0.08, 7.43, 46.57], [0.07, 10.8, 46.17], [0.07, 5.22, 45.8], [2.03, 8.37, 45.77], [2.03, 2.72, 45.69], [2.03, 0.08, 44.97], [2.03, 6.15, 45.0], [0.08, 10.63, 43.67], [0.07, 4.78, 43.53], [0.07, 8.22, 43.07], [0.07, 2.5, 42.86], [2.02, 5.72, 42.63], [2.03, 11.68, 42.5], [2.03, 9.26, 41.98], [2.02, 3.45, 42.0], [0.07, 7.95, 40.56], [0.07, 2.06, 40.53], [0.07, 5.52, 40.03], [0.07, 11.52, 39.84], [2.02, 2.99, 39.66], [2.02, 8.99, 39.47], [2.03, 6.57, 38.94], [2.02, 0.75, 38.97], [0.07, 5.26, 37.52], [0.07, 11.07, 37.49], [0.07, 2.83, 36.99], [0.07, 8.82, 36.8], [2.02, 0.3, 36.62], [2.02, 6.3, 36.43], [2.03, 3.87, 35.9], [2.02, 9.76, 35.93], [0.07, 2.56, 34.48], [0.07, 8.38, 34.45], [0.07, 0.13, 33.95], [0.07, 6.13, 33.76], [2.02, 9.31, 33.58], [2.02, 3.6, 33.39], [2.03, 1.17, 32.86], [2.02, 7.06, 32.89], [0.07, 11.62, 31.45], [0.07, 5.68, 31.42], [0.07, 9.17, 30.97], [0.07, 3.42, 30.74], [2.03, 6.64, 30.54], [2.02, 0.93, 30.3], [2.01, 10.23, 29.96], [2.03, 4.36, 29.89], [0.07, 8.93, 28.48], [0.07, 2.96, 28.32], [0.09, 6.54, 27.87], [0.05, 0.76, 27.52], [2.03, 4.0, 27.56], [2.02, 10.01, 27.46], [2.05, 7.59, 26.87], [2.0, 1.72, 26.75]], "largest_force_eV_per_A": 0.024}, "notes_on_the_results": {"warnings": ["In the slab of LaCuOSe, the elements' potentials have shifted from the bulk's by amounts that differ by 0.36 eV, and their mean places its edges."]}, "run_times": ["structure search with the learned potential PET-MAD and D3 (131 atoms): 236 s on 16 vCPUs (Intel Xeon).", "r²SCAN+rVV10 potentials and edges of a bulk crystal in our DFT code, 2 runs (5 to 8 atoms): 4 to 5 s each on 16 vCPUs (AMD EPYC).", "HSE06 band edges of a bulk crystal in our DFT code, 2 runs (5 to 8 atoms): 5 to 14 s each on 16 vCPUs (Intel Xeon).", "r²SCAN+rVV10 relaxation of a slab in our DFT code, 5 runs (56 to 131 atoms): 44 to 796 s each on 16 vCPUs (AMD EPYC).", "r²SCAN+rVV10 single point of a slab in our DFT code, 5 runs (56 to 131 atoms): 27 to 193 s each on 16 vCPUs (AMD EPYC)."]}